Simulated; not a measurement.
{"material": "Fdd2 Ba₃P₄(010) on Pna2₁ MgSiN₂(100)", "family": "junctions of semiconductors and insulators", "design": {"substrate": "MgSiN2", "film": "Ba3P4", "fit": 1}, "method": "One abrupt interface between two stoichiometric slabs in vacuum, at 0 K, with the film strained to the substrate. Indices are on the axes of each space group's standard setting. Each crystal was relaxed beforehand in r²SCAN+rVV10 in VASP. The learned potential PET-MAD ranked its faces and endings, and with D3 chose the arrangement, and but for magnetic metals and some other magnets set the film's thinning and inner displacements and each slab's far face, which DFT holds as they are. r²SCAN+rVV10 in our DFT code (PAW, 480 eV, dipole correction) relaxed up to 6 Å on each side of the interface, and the same atoms of each slab alone, for up to three pairs of endings. The values are those of the pair with the highest work of separation less the cost of its two cuts, which is the potential's less what the bare slabs gain in DFT. Band edges are those of the unstrained bulk crystals in HSE06, plus any spin–orbit shift from r²SCAN in VASP, lined up by the atoms' potentials in each slab's middle, and followed to the interface along any field there.", "check_against_measurements": {"summary": "The valence offsets were compared with published measurements on 103 pairs, whatever face was measured, and the conduction offsets on 40, many of them derived from measured gaps. They were 0.91 and 0.93 eV off (root mean square). Half of the valence offsets were within 0.38 eV, but 19 missed by over 1 eV, and the worst by 3.9 eV. Sorted afterwards, those with a face that is said to be made neutral by a partly filled plane, or with a warning of a field, did no better than predicting no change, and those with a gap of over 6 eV were about 1.2 eV off. The work and the dipole are unchecked. About a fifth of the library was added after this comparison: most of its magnets, ordered alloys and semimetals, every crystal of over 24 atoms, and those with Pr, Nd or a noble gas.", "properties": {"valence offset": {"bar": "missed, with a mean error in a change of 0.92 eV, against a bar of 0.35 and 1.76 for predicting no change", "least_change_taken_as_resolved": "0.95 eV"}, "conduction offset": {"bar": "missed, with a mean error in a change of 0.70 eV, against a bar of 0.35 and 1.42 for predicting no change", "least_change_taken_as_resolved": "0.95 eV"}}}, "known_limit": "Our DFT code often warns that a k-mesh, which is shifted off Γ, lacks the crystal's symmetry. For 107 bulk crystals with that warning, the HSE06 gaps were within 0.1 eV of VASP's. Its effect on the slabs is untested.", "warnings": ["Nothing tests how far the two crystals would react in time, or whether this interface could be grown. Other faces, endings or oxygen contents can give very different values."], "substrate": {"formula": "MgSiN2", "space_group": "Pna2_1", "lattice_lengths_A": [5.261, 6.445, 4.974], "face": "(100)", "cells_in_the_ending": 1, "outer_planes_before_relaxing": "MgSiN, N at 0.3 Å, MgSiN at 0.9 Å, N at 1.1 Å", "on_the_relaxed_bare_face": "each element's outermost atom lies at a depth of 0.0 Å for N, 0.0 Å for Mg and 0.6 Å for Si", "hse06_gap_eV": 5.59, "r2scan_rvv10_gap_without_spin_orbit_coupling_eV": 4.77, "spin_orbit_coupling_included": false, "bare_ionisation_energy_eV": 6.37, "bare_electron_affinity_eV": 0.78}, "film": {"formula": "Ba3P4", "space_group": "Fdd2", "lattice_lengths_A": [14.824, 18.217, 6.184], "face": "(010)", "cells_in_the_ending": 1, "outer_planes_before_relaxing": "BaP, BaP₂ at 1.5 Å, BaP at 2.9 Å", "on_the_relaxed_bare_face": "each element's outermost atom lies at a depth of 0.0 Å for Ba and 0.0 Å for P", "note": "The lattice lengths are the unstrained crystal's, and the bare levels the strained film's.", "hse06_gap_eV": 1.07, "r2scan_rvv10_gap_without_spin_orbit_coupling_eV": 0.64, "spin_orbit_coupling_included": true, "bare_ionisation_energy_eV": 3.54, "bare_electron_affinity_eV": 2.47}, "fit": "2 cells of Ba₃P₄(010) on 3 of MgSiN₂(100), with [001] along [010], in 96.2 Å² and 238 atoms; the film is strained by +4.2% and +0.7% in the plane and −2.0% along its normal", "values": {"valence_offset_eV": 1.86, "conduction_offset_eV": -2.66, "work_of_separation_J_per_m2": 1.06, "shortest_distance_across_A": 1.75, "interface_dipole_eV": -0.96, "alignment": "straddling (type I), with the lower conduction edge in Ba₃P₄ and the higher valence edge in Ba₃P₄"}, "standard_errors": {}, "definitions": {"valence_offset_eV": "The film's valence edge less the substrate's.", "conduction_offset_eV": "The film's conduction edge less the substrate's.", "work_of_separation_J_per_m2": "The energy to part the interface into two relaxed slabs, with the film still strained.", "shortest_distance_across_A": "The shortest distance between an atom of the substrate and one of the film.", "interface_dipole_eV": "How far joining raises the film's levels against the substrate's, from where a common vacuum level puts them."}, "search": ["the learned potential PET-MAD, with D3's dispersion, relaxed 32 placings, and has a work of separation of 1.11 J/m² for this one", "MgSiN₂ ends, before relaxing and in one cell of its face, in MgSiN, N at 0.3 Å, MgSiN at 0.9 Å, N at 1.1 Å", "Ba₃P₄ ends, before relaxing and in one cell of its face, in BaP, BaP₂ at 1.5 Å, BaP at 2.9 Å"], "other_endings": [], "bonding": "shortest distance across 1.75 Å (P–N, the film's atom first); contacts within 1.17 times their covalent radii and 0.7 Å of both atoms' shortest: P–N 1.0 per nm² at 1.75 Å, P–Si 1.0 per nm² at 2.31 Å, Ba–N 4.2 per nm² at 2.59–3.02 Å, P–Mg 1.0 per nm² at 2.89 Å, Ba–Si 3.1 per nm² at 3.10–3.39 Å, Ba–Mg 1.0 per nm² at 3.52 Å", "structure": {"cell_A": [[0.0, 6.445, 0.0], [-14.922, 0.0, 0.0], [0.0, 0.0, 53.76]], "symbols": "N Mg Si N N Si Mg N N Mg Si N N Si Mg N N Mg Si N N Si Mg N N Mg Si N N Si Mg N N Mg Si N N Si Mg N N Mg Si N N Si Mg N N Mg Si N N Si Mg N N Mg Si N N Si Mg N N Mg Si N N Si Mg N N Mg Si N N Si Mg N N Mg Si N N Si Mg N N Mg Si N N Si Mg N N Mg Si N N Si Mg N N Mg Si N N Si Mg N N Mg Si N N Si Mg N N Mg Si N N Si Mg N N Mg Si N N Si Mg N N Mg Si N N Si Mg N N Mg Si N N Si Mg N N Mg Si N N Si Mg N N Mg Si N N Si Mg N Ba P P Ba P P Ba Ba P P Ba P P Ba Ba P P Ba P P Ba Ba P P Ba P P Ba Ba P P Ba P P Ba Ba P P Ba P P Ba Ba P P Ba P P Ba Ba P P Ba P P Ba Ba P P Ba P P Ba Ba P P Ba P P Ba", "substrate_atoms": 168, "positions_from_the_learned_potential_A": [[-9.55, 5.49, 7.25], [-7.54, 5.61, 7.29], [-7.64, 2.47, 7.81], [-9.25, 2.6, 7.59], [-6.75, 3.86, 8.04], [-4.99, 4.11, 8.1], [-4.98, 0.76, 8.15], [-7.06, 0.97, 8.34], [-9.58, 4.2, 9.87], [-7.46, 4.06, 10.04], [-7.54, 0.79, 10.07], [-9.25, 0.61, 10.16], [-6.76, 5.84, 10.69], [-5.02, 5.63, 10.78], [-4.98, 2.42, 10.85], [-7.08, 2.22, 10.98], [-9.57, 5.44, 12.47], [-7.46, 5.65, 12.61], [-7.53, 2.41, 12.68], [-9.25, 2.61, 12.79], [-6.77, 3.84, 13.3], [-5.04, 4.03, 13.42], [-4.98, 0.79, 13.49], [-7.08, 1.0, 13.62], [-9.57, 4.22, 15.1], [-7.46, 4.01, 15.24], [-7.53, 0.81, 15.31], [-9.25, 0.62, 15.42], [-6.77, 5.83, 15.93], [-5.04, 5.64, 16.05], [-4.98, 2.43, 16.12], [-7.08, 2.22, 16.25], [-9.57, 5.44, 17.74], [-7.46, 5.65, 17.87], [-7.53, 2.41, 17.94], [-9.25, 2.61, 18.05], [-6.77, 3.84, 18.57], [-5.04, 4.03, 18.68], [-4.98, 0.79, 18.75], [-7.08, 1.0, 18.88], [-9.56, 4.22, 20.35], [-7.48, 4.02, 20.52], [-7.54, 0.82, 20.57], [-9.26, 0.62, 20.67], [-6.75, 5.84, 21.22], [-5.03, 5.68, 21.27], [-5.01, 2.38, 21.28], [-7.12, 2.22, 21.54], [-9.56, 5.42, 22.91], [-7.51, 5.7, 23.19], [-7.53, 2.33, 23.3], [-9.27, 2.57, 23.44], [-6.76, 3.86, 23.72], [-5.16, 4.0, 23.45], [-5.04, 0.85, 24.08], [-7.05, 0.97, 24.22], [-4.58, 5.49, 7.25], [-2.57, 5.61, 7.29], [-2.66, 2.47, 7.81], [-4.28, 2.6, 7.59], [-1.78, 3.86, 8.04], [-0.02, 4.11, 8.1], [-0.0, 0.76, 8.15], [-2.09, 0.97, 8.34], [-4.61, 4.2, 9.87], [-2.49, 4.06, 10.04], [-2.57, 0.79, 10.07], [-4.28, 0.61, 10.16], [-1.78, 5.84, 10.69], [-0.05, 5.63, 10.78], [-0.0, 2.42, 10.85], [-2.11, 2.22, 10.98], [-4.59, 5.44, 12.47], [-2.49, 5.65, 12.61], [-2.55, 2.41, 12.68], [-4.28, 2.61, 12.79], [-1.79, 3.84, 13.3], [-0.06, 4.03, 13.42], [-0.0, 0.79, 13.49], [-2.1, 1.0, 13.62], [-4.59, 4.22, 15.1], [-2.49, 4.01, 15.24], [-2.55, 0.81, 15.31], [-4.28, 0.62, 15.42], [-1.79, 5.83, 15.93], [-0.06, 5.64, 16.05], [-0.0, 2.43, 16.12], [-2.1, 2.22, 16.25], [-4.59, 5.44, 17.74], [-2.49, 5.65, 17.87], [-2.55, 2.41, 17.94], [-4.28, 2.61, 18.05], [-1.79, 3.84, 18.57], [-0.06, 4.03, 18.68], [-0.0, 0.79, 18.75], [-2.1, 1.0, 18.88], [-4.59, 4.23, 20.39], [-2.46, 4.02, 20.5], [-2.52, 0.82, 20.57], [-4.26, 0.63, 20.67], [-1.8, 5.84, 21.21], [-0.06, 5.65, 21.32], [-14.9, 2.41, 21.39], [-2.09, 2.24, 21.54], [-4.51, 5.5, 23.02], [-2.33, 5.7, 23.18], [-2.46, 2.47, 23.23], [-4.24, 2.61, 23.32], [-1.8, 3.88, 23.94], [-0.04, 4.02, 23.97], [-14.67, 0.77, 24.28], [-2.05, 1.05, 24.2], [-14.53, 5.49, 7.25], [-12.52, 5.61, 7.29], [-12.61, 2.47, 7.81], [-14.23, 2.6, 7.59], [-11.73, 3.86, 8.04], [-9.96, 4.11, 8.1], [-9.95, 0.76, 8.15], [-12.04, 0.97, 8.34], [-14.56, 4.2, 9.87], [-12.44, 4.06, 10.04], [-12.51, 0.79, 10.07], [-14.23, 0.61, 10.16], [-11.73, 5.84, 10.69], [-10.0, 5.63, 10.78], [-9.95, 2.42, 10.85], [-12.06, 2.22, 10.98], [-14.54, 5.44, 12.47], [-12.44, 5.65, 12.61], [-12.5, 2.41, 12.68], [-14.23, 2.61, 12.79], [-11.74, 3.84, 13.3], [-10.01, 4.03, 13.42], [-9.95, 0.79, 13.49], [-12.05, 1.0, 13.62], [-14.54, 4.22, 15.1], [-12.44, 4.01, 15.24], [-12.5, 0.81, 15.31], [-14.23, 0.62, 15.42], [-11.74, 5.83, 15.93], [-10.01, 5.64, 16.05], [-9.95, 2.43, 16.12], [-12.05, 2.22, 16.25], [-14.54, 5.44, 17.74], [-12.44, 5.65, 17.87], [-12.5, 2.41, 17.94], [-14.23, 2.61, 18.05], [-11.74, 3.84, 18.57], [-10.01, 4.03, 18.68], [-9.95, 0.79, 18.75], [-12.05, 1.0, 18.88], [-14.56, 4.22, 20.38], [-12.46, 4.01, 20.48], [-12.51, 0.8, 20.55], [-14.23, 0.6, 20.67], [-11.76, 5.82, 21.17], [-10.04, 5.63, 21.25], [-9.96, 2.44, 21.39], [-12.08, 2.23, 21.43], [-14.58, 5.47, 23.04], [-12.47, 5.61, 23.16], [-12.5, 2.35, 23.12], [-14.24, 2.58, 23.32], [-11.76, 3.78, 23.72], [-10.08, 4.05, 23.83], [-10.06, 0.7, 23.92], [-12.11, 0.96, 24.06], [-4.46, 1.77, 46.5], [-5.61, 4.95, 46.51], [-6.82, 3.62, 45.2], [-0.37, 3.47, 44.98], [-1.65, 0.39, 45.25], [-2.78, 1.78, 43.84], [-4.06, 5.07, 43.71], [-7.88, 3.53, 42.12], [-6.47, 0.16, 42.08], [-5.37, 5.2, 40.74], [-4.26, 1.93, 40.68], [-3.08, 5.24, 40.6], [-1.99, 0.2, 39.27], [-0.61, 3.53, 39.26], [-4.35, 5.14, 37.62], [-5.71, 1.81, 37.61], [-6.8, 0.4, 36.27], [-0.52, 0.31, 36.2], [-1.63, 3.59, 36.13], [-2.75, 5.0, 34.81], [-4.11, 1.89, 34.79], [-7.84, 0.28, 33.15], [-6.48, 3.39, 33.14], [-5.37, 1.98, 31.81], [-4.26, 5.15, 31.75], [-3.08, 2.01, 31.68], [-2.02, 3.38, 30.27], [-0.68, 0.22, 30.36], [-4.4, 1.75, 28.79], [-5.64, 5.11, 28.77], [-6.65, 3.65, 27.43], [-0.65, 3.4, 27.26], [-1.7, 0.11, 27.3], [-2.83, 1.22, 25.76], [-3.81, 4.51, 26.24], [-11.92, 4.99, 46.5], [-13.07, 1.73, 46.51], [-14.28, 0.4, 45.2], [-7.83, 0.24, 44.98], [-9.11, 3.61, 45.25], [-10.24, 5.0, 43.84], [-11.52, 1.85, 43.71], [-0.42, 0.3, 42.12], [-13.93, 3.38, 42.08], [-12.83, 1.98, 40.74], [-11.72, 5.15, 40.68], [-10.54, 2.01, 40.6], [-9.45, 3.42, 39.27], [-8.07, 0.3, 39.26], [-11.81, 1.91, 37.62], [-13.17, 5.03, 37.61], [-14.26, 3.62, 36.27], [-7.98, 3.53, 36.2], [-9.09, 0.37, 36.13], [-10.21, 1.77, 34.81], [-11.57, 5.12, 34.79], [-0.38, 3.5, 33.15], [-13.95, 0.16, 33.14], [-12.83, 5.2, 31.81], [-11.72, 1.93, 31.75], [-10.54, 5.24, 31.68], [-9.46, 0.24, 30.36], [-8.07, 3.56, 30.34], [-11.75, 5.32, 28.68], [-13.41, 1.7, 28.7], [-14.38, 0.35, 27.11], [-7.63, 0.5, 26.86], [-8.87, 3.71, 27.29], [-9.91, 5.04, 25.91], [-11.75, 2.41, 26.15]], "relaxed_positions_A": [[-9.55, 5.49, 7.25], [-7.54, 5.61, 7.29], [-7.64, 2.47, 7.81], [-9.25, 2.6, 7.59], [-6.75, 3.86, 8.04], [-4.99, 4.11, 8.1], [-4.98, 0.76, 8.15], [-7.06, 0.97, 8.34], [-9.58, 4.2, 9.87], [-7.46, 4.06, 10.04], [-7.54, 0.79, 10.07], [-9.25, 0.61, 10.16], [-6.76, 5.84, 10.69], [-5.02, 5.63, 10.78], [-4.98, 2.42, 10.85], [-7.08, 2.22, 10.98], [-9.57, 5.44, 12.47], [-7.46, 5.65, 12.61], [-7.53, 2.41, 12.68], [-9.25, 2.61, 12.79], [-6.77, 3.84, 13.3], [-5.04, 4.03, 13.42], [-4.98, 0.79, 13.49], [-7.08, 1.0, 13.62], [-9.57, 4.22, 15.1], [-7.46, 4.01, 15.24], [-7.53, 0.81, 15.31], [-9.25, 0.62, 15.42], [-6.77, 5.83, 15.93], [-5.04, 5.64, 16.05], [-4.98, 2.43, 16.12], [-7.08, 2.22, 16.25], [-9.57, 5.44, 17.74], [-7.46, 5.65, 17.87], [-7.53, 2.41, 17.94], [-9.25, 2.61, 18.05], [-6.77, 3.84, 18.57], [-5.04, 4.03, 18.68], [-4.98, 0.79, 18.75], [-7.08, 1.0, 18.88], [-9.56, 4.22, 20.35], [-7.48, 4.02, 20.53], [-7.54, 0.82, 20.58], [-9.26, 0.62, 20.67], [-6.74, 5.85, 21.22], [-5.02, 5.68, 21.28], [-5.0, 2.37, 21.29], [-7.11, 2.22, 21.54], [-9.54, 5.42, 22.91], [-7.5, 5.7, 23.21], [-7.52, 2.33, 23.31], [-9.25, 2.57, 23.44], [-6.75, 3.86, 23.72], [-5.15, 3.99, 23.42], [-5.02, 0.87, 24.09], [-7.04, 0.96, 24.23], [-4.58, 5.49, 7.25], [-2.57, 5.61, 7.29], [-2.66, 2.47, 7.81], [-4.28, 2.6, 7.59], [-1.78, 3.86, 8.04], [-0.02, 4.11, 8.1], [-0.0, 0.76, 8.15], [-2.09, 0.97, 8.34], [-4.61, 4.2, 9.87], [-2.49, 4.06, 10.04], [-2.57, 0.79, 10.07], [-4.28, 0.61, 10.16], [-1.78, 5.84, 10.69], [-0.05, 5.63, 10.78], [-0.0, 2.42, 10.85], [-2.11, 2.22, 10.98], [-4.59, 5.44, 12.47], [-2.49, 5.65, 12.61], [-2.55, 2.41, 12.68], [-4.28, 2.61, 12.79], [-1.79, 3.84, 13.3], [-0.06, 4.03, 13.42], [-0.0, 0.79, 13.49], [-2.1, 1.0, 13.62], [-4.59, 4.22, 15.1], [-2.49, 4.01, 15.24], [-2.55, 0.81, 15.31], [-4.28, 0.62, 15.42], [-1.79, 5.83, 15.93], [-0.06, 5.64, 16.05], [-0.0, 2.43, 16.12], [-2.1, 2.22, 16.25], [-4.59, 5.44, 17.74], [-2.49, 5.65, 17.87], [-2.55, 2.41, 17.94], [-4.28, 2.61, 18.05], [-1.79, 3.84, 18.57], [-0.06, 4.03, 18.68], [-0.0, 0.79, 18.75], [-2.1, 1.0, 18.88], [-4.58, 4.23, 20.39], [-2.45, 4.02, 20.51], [-2.52, 0.82, 20.58], [-4.25, 0.63, 20.66], [-1.79, 5.84, 21.2], [-0.06, 5.64, 21.33], [-14.89, 2.42, 21.43], [-2.08, 2.23, 21.55], [-4.49, 5.5, 23.03], [-2.26, 5.68, 23.19], [-2.44, 2.47, 23.25], [-4.22, 2.61, 23.31], [-1.78, 3.87, 23.98], [-0.0, 4.04, 24.1], [-14.64, 0.75, 24.29], [-2.06, 1.04, 24.22], [-14.53, 5.49, 7.25], [-12.52, 5.61, 7.29], [-12.61, 2.47, 7.81], [-14.23, 2.6, 7.59], [-11.73, 3.86, 8.04], [-9.96, 4.11, 8.1], [-9.95, 0.76, 8.15], [-12.04, 0.97, 8.34], [-14.56, 4.2, 9.87], [-12.44, 4.06, 10.04], [-12.51, 0.79, 10.07], [-14.23, 0.61, 10.16], [-11.73, 5.84, 10.69], [-10.0, 5.63, 10.78], [-9.95, 2.42, 10.85], [-12.06, 2.22, 10.98], [-14.54, 5.44, 12.47], [-12.44, 5.65, 12.61], [-12.5, 2.41, 12.68], [-14.23, 2.61, 12.79], [-11.74, 3.84, 13.3], [-10.01, 4.03, 13.42], [-9.95, 0.79, 13.49], [-12.05, 1.0, 13.62], [-14.54, 4.22, 15.1], [-12.44, 4.01, 15.24], [-12.5, 0.81, 15.31], [-14.23, 0.62, 15.42], [-11.74, 5.83, 15.93], [-10.01, 5.64, 16.05], [-9.95, 2.43, 16.12], [-12.05, 2.22, 16.25], [-14.54, 5.44, 17.74], [-12.44, 5.65, 17.87], [-12.5, 2.41, 17.94], [-14.23, 2.61, 18.05], [-11.74, 3.84, 18.57], [-10.01, 4.03, 18.68], [-9.95, 0.79, 18.75], [-12.05, 1.0, 18.88], [-14.56, 4.22, 20.38], [-12.46, 4.02, 20.49], [-12.51, 0.8, 20.55], [-14.24, 0.61, 20.67], [-11.76, 5.82, 21.18], [-10.03, 5.64, 21.26], [-9.97, 2.43, 21.41], [-12.09, 2.23, 21.44], [-14.59, 5.46, 23.03], [-12.48, 5.61, 23.18], [-12.51, 2.35, 23.14], [-14.24, 2.58, 23.36], [-11.73, 3.78, 23.7], [-10.06, 4.05, 23.84], [-10.04, 0.69, 23.97], [-12.09, 0.96, 24.06], [-4.44, 1.75, 46.53], [-5.59, 4.93, 46.54], [-6.8, 3.6, 45.23], [-0.35, 3.44, 45.01], [-1.63, 0.36, 45.27], [-2.76, 1.76, 43.86], [-4.04, 5.05, 43.73], [-7.86, 3.5, 42.15], [-6.45, 0.14, 42.11], [-5.35, 5.18, 40.77], [-4.24, 1.9, 40.7], [-3.06, 5.22, 40.63], [-1.97, 0.18, 39.3], [-0.6, 3.5, 39.28], [-4.33, 5.11, 37.64], [-5.69, 1.79, 37.63], [-6.79, 0.37, 36.3], [-0.51, 0.29, 36.23], [-1.61, 3.57, 36.16], [-2.74, 4.97, 34.84], [-4.1, 1.87, 34.82], [-7.83, 0.26, 33.18], [-6.47, 3.36, 33.17], [-5.35, 1.96, 31.84], [-4.24, 5.13, 31.77], [-3.06, 1.99, 31.7], [-2.0, 3.37, 30.34], [-0.65, 0.2, 30.4], [-4.35, 1.77, 28.79], [-5.56, 5.03, 28.76], [-6.63, 3.61, 27.41], [-0.61, 3.39, 27.36], [-1.68, 0.11, 27.33], [-2.8, 1.24, 25.8], [-3.77, 4.52, 26.16], [-11.9, 4.97, 46.53], [-13.05, 1.71, 46.54], [-14.26, 0.38, 45.23], [-7.81, 0.22, 45.01], [-9.09, 3.59, 45.27], [-10.22, 4.98, 43.86], [-11.5, 1.83, 43.73], [-0.4, 0.28, 42.15], [-13.92, 3.36, 42.11], [-12.81, 1.96, 40.77], [-11.7, 5.13, 40.7], [-10.53, 1.99, 40.63], [-9.43, 3.4, 39.3], [-8.06, 0.28, 39.28], [-11.79, 1.89, 37.64], [-13.16, 5.01, 37.63], [-14.25, 3.6, 36.3], [-7.97, 3.51, 36.23], [-9.08, 0.34, 36.16], [-10.2, 1.75, 34.84], [-11.56, 5.1, 34.82], [-0.37, 3.48, 33.18], [-13.93, 0.14, 33.17], [-12.81, 5.18, 31.84], [-11.7, 1.9, 31.77], [-10.53, 5.22, 31.7], [-9.42, 0.23, 30.4], [-8.03, 3.55, 30.35], [-11.69, 5.32, 28.7], [-13.34, 1.7, 28.79], [-14.34, 0.35, 27.22], [-7.59, 0.45, 26.89], [-8.86, 3.67, 27.32], [-9.88, 5.02, 25.92], [-11.84, 2.47, 26.15]], "largest_force_eV_per_A": 0.011}, "run_times": ["structure search with the learned potential PET-MAD and D3 (238 atoms): 541 s on 16 vCPUs (AMD EPYC).", "r²SCAN+rVV10 potentials and edges of a bulk crystal in our DFT code, 2 runs (14 to 16 atoms): 6 to 18 s each on 16 vCPUs (AMD EPYC, Intel Xeon).", "HSE06 band edges of a bulk crystal in our DFT code, 2 runs (14 to 16 atoms): 16 to 19 s each on 16 vCPUs (AMD EPYC).", "r²SCAN+rVV10 relaxation of a slab in our DFT code, 3 runs (70 to 238 atoms): 103 to 1,820 s each on 16 vCPUs (Intel Xeon).", "r²SCAN+rVV10 single point of a slab in our DFT code, 3 runs (70 to 238 atoms): 60 to 357 s each on 16 vCPUs (Intel Xeon)."]}